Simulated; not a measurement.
{"material": "C2/c Ba₂ZnO₃(001) on Fm-3m MgO(100)", "family": "junctions of semiconductors and insulators", "design": {"substrate": "MgO", "film": "Ba2ZnO3", "fit": 1}, "method": "One abrupt interface between two stoichiometric slabs in vacuum, at 0 K, with the film strained to the substrate. Indices are on the axes of each space group's standard setting. Each crystal was relaxed beforehand in r²SCAN+rVV10 in VASP. The learned potential PET-MAD ranked its faces and endings, and with D3 chose the arrangement, and but for magnetic metals and some other magnets set the film's thinning and inner displacements and each slab's far face, which DFT holds as they are. r²SCAN+rVV10 in our DFT code (PAW, 480 eV, dipole correction) relaxed up to 6 Å on each side of the interface, and the same atoms of each slab alone, for up to three pairs of endings. The values are those of the pair with the highest work of separation less the cost of its two cuts, which is the potential's less what the bare slabs gain in DFT. Band edges are those of the unstrained bulk crystals in HSE06, plus any spin–orbit shift from r²SCAN in VASP, lined up by the atoms' potentials in each slab's middle, and followed to the interface along any field there.", "check_against_measurements": {"summary": "The valence offsets were compared with published measurements on 103 pairs, whatever face was measured, and the conduction offsets on 40, many of them derived from measured gaps. They were 0.91 and 0.93 eV off (root mean square). Half of the valence offsets were within 0.38 eV, but 19 missed by over 1 eV, and the worst by 3.9 eV. Sorted afterwards, those with a face that is said to be made neutral by a partly filled plane, or with a warning of a field, did no better than predicting no change, and those with a gap of over 6 eV were about 1.2 eV off. The work and the dipole are unchecked. About a fifth of the library was added after this comparison: most of its magnets, ordered alloys and semimetals, every crystal of over 24 atoms, and those with Pr, Nd or a noble gas.", "properties": {"valence offset": {"bar": "missed, with a mean error in a change of 0.92 eV, against a bar of 0.35 and 1.76 for predicting no change", "least_change_taken_as_resolved": "0.95 eV"}, "conduction offset": {"bar": "missed, with a mean error in a change of 0.70 eV, against a bar of 0.35 and 1.42 for predicting no change", "least_change_taken_as_resolved": "0.95 eV"}}}, "known_limit": "Our DFT code often warns that a k-mesh, which is shifted off Γ, lacks the crystal's symmetry. For 107 bulk crystals with that warning, the HSE06 gaps were within 0.1 eV of VASP's. Its effect on the slabs is untested.", "warnings": ["Nothing tests how far the two crystals would react in time, or whether this interface could be grown. Other faces, endings or oxygen contents can give very different values."], "substrate": {"formula": "MgO", "space_group": "Fm-3m", "lattice_lengths_A": [4.185, 4.185, 4.185], "face": "(100)", "cells_in_the_ending": 1, "outer_planes_before_relaxing": "MgO, MgO at 2.1 Å", "on_the_relaxed_bare_face": "each element's outermost atom lies at a depth of 0.0 Å for O and 0.0 Å for Mg", "hse06_gap_eV": 6.69, "r2scan_rvv10_gap_without_spin_orbit_coupling_eV": 5.78, "spin_orbit_coupling_included": false, "bare_ionisation_energy_eV": 6.3, "bare_electron_affinity_eV": -0.39}, "film": {"formula": "Ba2ZnO3", "space_group": "C2/c", "lattice_lengths_A": [5.803, 11.328, 12.557], "face": "(001)", "cells_in_the_ending": 1, "outer_planes_before_relaxing": "O, Ba at 0.5 Å, BaO at 1.4 Å, Zn at 1.6 Å", "on_the_relaxed_bare_face": "each element's outermost atom lies at a depth of 0.0 Å for O, 0.3 Å for Ba and 1.2 Å for Zn", "note": "The lattice lengths are the unstrained crystal's, and the bare levels the strained film's.", "hse06_gap_eV": 4.47, "r2scan_rvv10_gap_without_spin_orbit_coupling_eV": 3.44, "spin_orbit_coupling_included": true, "bare_ionisation_energy_eV": 5.09, "bare_electron_affinity_eV": 0.62}, "fit": "1 cell of Ba₂ZnO₃(001) on 4 of MgO(100), with [100] along [011], in 35.0 Å² and 108 atoms; the film is strained by +4.5% and +2.0% in the plane and −2.3% along its normal", "values": {"valence_offset_eV": 0.47, "conduction_offset_eV": -1.75, "work_of_separation_J_per_m2": 0.77, "shortest_distance_across_A": 2.01, "interface_dipole_eV": -0.74, "alignment": "straddling (type I), with the lower conduction edge in Ba₂ZnO₃ and the higher valence edge in Ba₂ZnO₃"}, "standard_errors": {}, "definitions": {"valence_offset_eV": "The film's valence edge less the substrate's.", "conduction_offset_eV": "The film's conduction edge less the substrate's.", "work_of_separation_J_per_m2": "The energy to part the interface into two relaxed slabs, with the film still strained.", "shortest_distance_across_A": "The shortest distance between an atom of the substrate and one of the film.", "interface_dipole_eV": "How far joining raises the film's levels against the substrate's, from where a common vacuum level puts them."}, "search": ["the learned potential PET-MAD, with D3's dispersion, relaxed 32 placings, and has a work of separation of 0.90 J/m² for this one", "MgO ends, before relaxing and in one cell of its face, in MgO, MgO at 2.1 Å", "Ba₂ZnO₃ ends, before relaxing and in one cell of its face, in O, Ba at 0.5 Å, BaO at 1.4 Å, Zn at 1.6 Å"], "other_endings": [], "bonding": "shortest distance across 2.01 Å (O–Mg, the film's atom first); contacts within 1.17 times their covalent radii and 0.7 Å of both atoms' shortest: O–Mg 2.9 per nm² at 2.01 Å, Ba–Mg 5.7 per nm² at 3.01–3.76 Å, Ba–O 2.9 per nm² at 3.15 Å", "structure": {"cell_A": [[-5.918, 0.0, 0.0], [-2.959, -5.918, 0.0], [0.0, 0.0, 50.4]], "symbols": "Mg O Mg O Mg O Mg O Mg O Mg O Mg O Mg O Mg O Mg O Mg O Mg O Mg O Mg O Mg O Mg O Mg O Mg O Mg O Mg O Mg O Mg O Mg O Mg O Mg O Mg O Mg O Mg O Mg O Mg O Mg O Mg O Mg O Mg O Mg O Mg O O Ba O Ba Zn O O Zn Ba O Ba O O Ba O Ba Zn O O Zn Ba O Ba O O Ba O Ba Zn O O Zn Ba O Ba O", "substrate_atoms": 72, "positions_from_the_learned_potential_A": [[-5.92, -2.96, 7.12], [-4.44, -1.48, 7.1], [-4.44, -1.48, 9.2], [-5.92, -2.96, 9.22], [-2.96, -0.0, 11.3], [-4.44, -1.48, 11.32], [-4.44, -1.48, 13.4], [-5.92, -0.0, 13.4], [-5.92, -2.96, 15.49], [-4.44, -1.48, 15.49], [-4.44, -1.48, 17.58], [-2.96, -2.96, 17.58], [-5.92, -2.96, 19.69], [-4.44, -1.48, 19.67], [-4.47, -1.47, 21.79], [-5.91, -2.96, 21.77], [-5.92, -2.94, 23.91], [-4.39, -1.49, 23.94], [-2.96, -2.96, 7.12], [-1.48, -1.48, 7.1], [-1.48, -1.48, 9.2], [-2.96, -2.96, 9.22], [-0.0, -0.0, 11.3], [-1.48, -1.48, 11.32], [-1.48, -1.48, 13.4], [-2.96, -0.0, 13.4], [-2.96, -2.96, 15.49], [-1.48, -1.48, 15.49], [-1.48, -1.48, 17.58], [-5.92, -2.96, 17.58], [-2.96, -2.96, 19.69], [-1.48, -1.48, 19.66], [-1.44, -1.47, 21.78], [-2.96, -2.96, 21.76], [-2.94, -2.97, 23.81], [-1.51, -1.48, 23.87], [-2.96, -0.0, 7.12], [-4.44, -4.44, 7.1], [-4.44, -4.44, 9.2], [-2.96, -0.0, 9.22], [-2.96, -2.96, 11.3], [-4.44, -4.44, 11.32], [-4.44, -4.44, 13.4], [-5.92, -2.96, 13.4], [-2.96, -0.0, 15.49], [-4.44, -4.44, 15.49], [-4.44, -4.44, 17.58], [-0.0, -0.0, 17.58], [-2.96, -0.0, 19.68], [-4.44, -4.44, 19.66], [-4.41, -4.44, 21.78], [-2.96, -0.0, 21.73], [-2.94, -0.01, 23.71], [-4.47, -4.42, 23.9], [-0.0, -0.0, 7.12], [-7.4, -4.44, 7.1], [-7.4, -4.44, 9.2], [-0.0, -0.0, 9.22], [-5.92, -2.96, 11.3], [-7.4, -4.44, 11.32], [-7.4, -4.44, 13.4], [-2.96, -2.96, 13.4], [0.0, 0.0, 15.49], [-7.4, -4.44, 15.49], [-7.4, -4.44, 17.58], [-2.96, -0.0, 17.58], [-5.92, -0.0, 19.68], [-7.4, -4.44, 19.66], [-7.42, -4.45, 21.79], [-8.87, -5.92, 21.74], [-0.04, -0.0, 24.26], [-7.37, -4.45, 23.91], [-5.77, -5.77, 43.3], [-8.21, -5.69, 43.01], [-2.03, -3.24, 42.24], [-5.36, -3.64, 42.06], [-2.4, -1.28, 42.08], [-4.08, -1.3, 40.96], [-1.06, -0.18, 40.93], [-5.7, -1.26, 39.86], [-2.7, -3.66, 39.69], [-5.98, -3.25, 39.5], [-2.75, -0.04, 38.81], [-5.51, -0.13, 38.24], [-2.85, -2.39, 37.48], [-5.66, -2.5, 36.93], [-5.37, -5.23, 36.21], [-2.75, -4.77, 35.99], [-2.72, -1.27, 35.86], [-4.38, -1.24, 34.79], [-1.42, -2.35, 34.8], [-6.04, -1.27, 33.73], [-6.0, -4.77, 33.6], [-3.39, -5.23, 33.38], [-3.1, -2.5, 32.66], [-5.9, -2.39, 32.11], [-3.24, -0.14, 31.36], [-0.07, -0.04, 30.8], [-2.78, -3.24, 30.06], [-6.06, -3.65, 29.93], [-3.04, -1.26, 29.74], [-4.65, -1.29, 28.6], [-1.73, -0.18, 28.67], [-6.36, -1.31, 27.52], [-3.4, -3.64, 27.53], [-6.7, -3.25, 27.34], [-6.43, -5.72, 26.7], [-3.03, -5.83, 26.24]], "relaxed_positions_A": [[-5.92, -2.96, 7.12], [-4.44, -1.48, 7.1], [-4.44, -1.48, 9.2], [-5.92, -2.96, 9.22], [-2.96, -0.0, 11.3], [-4.44, -1.48, 11.32], [-4.44, -1.48, 13.4], [-5.92, 0.0, 13.4], [-5.92, -2.96, 15.49], [-4.44, -1.48, 15.49], [-4.44, -1.48, 17.58], [-2.96, -2.96, 17.58], [-5.92, -2.96, 19.68], [-4.44, -1.48, 19.69], [-4.47, -1.47, 21.8], [-5.92, -2.96, 21.8], [-5.93, -2.94, 23.91], [-4.39, -1.48, 23.99], [-2.96, -2.96, 7.12], [-1.48, -1.48, 7.1], [-1.48, -1.48, 9.2], [-2.96, -2.96, 9.22], [-0.0, -0.0, 11.3], [-1.48, -1.48, 11.32], [-1.48, -1.48, 13.4], [-2.96, 0.0, 13.4], [-2.96, -2.96, 15.49], [-1.48, -1.48, 15.49], [-1.48, -1.48, 17.58], [-5.92, -2.96, 17.58], [-2.96, -2.95, 19.68], [-1.48, -1.48, 19.68], [-1.45, -1.47, 21.79], [-2.96, -2.95, 21.78], [-2.95, -2.97, 23.82], [-1.51, -1.48, 23.9], [-2.96, -0.0, 7.12], [-4.44, -4.44, 7.1], [-4.44, -4.44, 9.2], [-2.96, -0.0, 9.22], [-2.96, -2.96, 11.3], [-4.44, -4.44, 11.32], [-4.44, -4.44, 13.4], [-5.92, -2.96, 13.4], [-2.96, 0.0, 15.49], [-4.44, -4.44, 15.49], [-4.44, -4.44, 17.58], [0.0, 0.0, 17.58], [-2.96, -0.0, 19.68], [-4.44, -4.44, 19.68], [-4.42, -4.44, 21.79], [-2.96, -0.0, 21.75], [-2.94, -0.0, 23.7], [-4.47, -4.42, 23.95], [-0.0, -0.0, 7.12], [-7.4, -4.44, 7.1], [-7.4, -4.44, 9.2], [-0.0, -0.0, 9.22], [-5.92, -2.96, 11.3], [-7.4, -4.44, 11.32], [-7.4, -4.44, 13.4], [-2.96, -2.96, 13.4], [0.0, 0.0, 15.49], [-7.4, -4.44, 15.49], [-7.4, -4.44, 17.58], [-2.96, 0.0, 17.58], [-5.92, 0.0, 19.68], [-7.4, -4.43, 19.69], [-7.42, -4.45, 21.8], [-8.88, -5.92, 21.78], [-0.04, -0.0, 24.25], [-7.37, -4.45, 23.95], [-5.75, -5.77, 43.3], [-8.2, -5.69, 43.01], [-2.02, -3.25, 42.24], [-5.34, -3.64, 42.06], [-2.39, -1.29, 42.08], [-4.07, -1.3, 40.97], [-1.05, -0.19, 40.93], [-5.69, -1.26, 39.87], [-2.68, -3.66, 39.69], [-5.96, -3.25, 39.5], [-2.73, -0.05, 38.81], [-5.5, -0.14, 38.24], [-2.84, -2.39, 37.48], [-5.64, -2.5, 36.94], [-5.35, -5.24, 36.21], [-2.73, -4.77, 35.99], [-2.7, -1.27, 35.86], [-4.36, -1.25, 34.79], [-1.4, -2.35, 34.8], [-6.02, -1.27, 33.73], [-5.99, -4.78, 33.6], [-3.37, -5.23, 33.38], [-3.08, -2.5, 32.66], [-5.88, -2.39, 32.11], [-3.23, -0.14, 31.36], [-0.07, -0.05, 30.78], [-2.77, -3.27, 30.08], [-6.03, -3.67, 29.91], [-3.03, -1.28, 29.74], [-4.66, -1.32, 28.63], [-1.75, -0.2, 28.68], [-6.35, -1.33, 27.52], [-3.39, -3.64, 27.5], [-6.7, -3.27, 27.37], [-6.42, -5.73, 26.66], [-3.02, -5.84, 26.27]], "largest_force_eV_per_A": 0.033}, "notes_on_the_results": {"warnings": ["In the slab of Ba₂ZnO₃, the elements' potentials have shifted from the bulk's by amounts that differ by 0.30 eV, and their mean places its edges."]}, "run_times": ["structure search with the learned potential PET-MAD and D3 (108 atoms): 210 s on 16 vCPUs (AMD EPYC).", "r²SCAN+rVV10 potentials and edges of a bulk crystal in our DFT code, 2 runs (2 to 24 atoms): 6 to 14 s each on 16 vCPUs (AMD EPYC, Intel Xeon).", "HSE06 band edges of a bulk crystal in our DFT code (2 atoms): 4 s on 16 vCPUs (AMD EPYC).", "HSE06 band edges of a bulk crystal in our DFT code (24 atoms): 9 s on 60 vCPUs (AMD EPYC).", "r²SCAN+rVV10 relaxation of a slab in our DFT code, 3 runs (36 to 108 atoms): 59 to 666 s each on 16 vCPUs (AMD EPYC, Intel Xeon).", "r²SCAN+rVV10 single point of a slab in our DFT code, 3 runs (36 to 108 atoms): 29 to 115 s each on 16 vCPUs (AMD EPYC, Intel Xeon)."]}